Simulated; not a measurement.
{"series": "Local modes of Al_La–Ge_La in hexagonal La₂O₃, by charge", "what_changes": "the charge", "about": "These values are gathered from the members' own records, and the series may have further members that aren't given here. A pair of members is compared in the methods that have both. The methods disagree on it if two put it in opposite orders, each by more than any stated margin, and it's otherwise too close to tell if one is within that margin. Signs are counted likewise. A percentage is null where the mean size is within the margin. Agreement between methods doesn't show that they're right.", "quantities": [{"quantity": "the harmonic wavenumber of the highest local vibrational mode of the defect's light atoms and their neighbours, in cm⁻¹", "methods_and_checks": ["Plane-wave PAW DFT in VASP, by finite displacements, in cells of 64 to 224 sites. Each method relaxes the defect itself, on one fixed lattice. A mode counts as local only outside the host's phonon bands, so a defect with none may still vibrate faster than one whose mode lies in a gap between them. Another method's value is for the mode that is highest in r²SCAN, though it may not be that method's own highest. It's r²SCAN's value times their ratio, which may be from a smaller cell or fewer k-points. A small v is a vacancy. For modes of heavier atoms, r²SCAN passed a check against 45 measured lines in semiconductors, with none in an oxide. It found no mode for one. Its harmonic values of the rest were 2.0% off on average and 9% at worst, and its changes between defects in one host were 8% off, with the right sign in 269 of the 270 that were over 3%. HSE06 was about 2% off, and PBEsol and RPBE 3 to 4% too low."], "members": [{"member": "-3", "note": "In r²SCAN it lies 35% above the host's phonon bands. The light atom with the largest share is Al (41%), which is nearest to O at 1.75 Å and O at 1.79 Å.", "r²SCAN": 743.0, "PBEsol": 701.0, "RPBE": 712.0}, {"member": "-1", "note": "In r²SCAN it lies 30% above the host's phonon bands. The light atom with the largest share is Al (42%), which is nearest to O at 1.77 Å and O at 1.79 Å.", "r²SCAN": 718.0, "HSE06": 716.0, "PBEsol": 689.0, "RPBE": 694.0}], "agreement": {"margin": 10.0, "all methods": {"on_each_member's_sign": {"agree": 2, "disagree": 0}, "on_each_pair's_order": {"agree": 1, "disagree": 0}}, "PBEsol against r²SCAN": {"on_each_member's_sign": {"agree": 2, "disagree": 0}, "on_each_pair's_order": {"agree": 1, "disagree": 0}, "mean_difference": -35.5, "mean_absolute_difference_as_percent_of_the_mean_size": 4.9, "mean_absolute_difference_in_changes_between_members_as_percent_of_their_mean_size": 52.0}, "RPBE against r²SCAN": {"on_each_member's_sign": {"agree": 2, "disagree": 0}, "on_each_pair's_order": {"agree": 1, "disagree": 0}, "mean_difference": -27.5, "mean_absolute_difference_as_percent_of_the_mean_size": 3.8, "mean_absolute_difference_in_changes_between_members_as_percent_of_their_mean_size": 28.0}}}]}